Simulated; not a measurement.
{"property": "energy of slip along a plane", "host": "CoAl", "host_structure": "B2", "slip": "slip by 1/2[1 -1 1] on (1 1 0)", "condition": "−2% of biaxial strain", "series": ["The slip by 1/2[1 -1 1] on (1 1 0) in B2 CoAl, by biaxial strain"], "definition": "It's the generalised stacking-fault energy: the excess over the perfect crystal, for each unit of area, as the crystal above a plane slips on that below. Its highest value is the unstable fault energy, and isn't a dislocation's Peierls barrier. On the straight path the atoms and the cell relax only along the normal. On the free path they also relax sideways, at right angles to the vector. No atom relaxes along the vector, and the plane keeps its smallest cell, so a lower route may exist. The strain lies in the fault's plane, and the crystal is free along the normal.", "method": "r²SCAN, with plane waves and PAW, in a leaning periodic cell of 22 atoms with no vacuum, and one slip plane in its 22 Å. The learned potential PET-MAD mapped 99 shifts, up to 0.9 Å to either side of the straight path, in the unstrained neutral crystal. Its lowest route gave the free path's starts. The plane waves faded out smoothly about a cutoff of 510 eV, with Gaussian smearing of 0.2 eV, and energies are taken to zero width. It was relaxed on 12×9×2 k-points, and its energy is on 20×14×2. r²SCAN gives the perfect crystal a moment of up to 0.16 μB an atom, though it isn't a magnet, so every run was without spin. PBEsol, RPBE and LDA repeated the highest points and the end as single points on r²SCAN's structures, at 390, 390 and 390 eV. The structures were scaled by 1.000 for PBEsol, 1.018 for RPBE and 0.989 for LDA, which brings the pure host to that functional's own volume. There is no spin–orbit coupling, and no vibration or temperature. Neighbours are listed out to 2.98 Å, or to 1.22 times the nearest one's distance if that is more.", "known_errors": "The energy of slip hasn't been checked against measurements. Cells half as long again moved six curves' tops by 0.3% on average. A search on a wider grid, with about four times the points, found no lower unbroken path for any of 20 curves drawn at random. The effect of strain or of carriers hasn't been checked against measurements.", "geometry_r2SCAN": {"vector_in_the_printed_cells_ang": [-1.384, -1.956, 0.0], "its_length_ang": 2.396, "gap_between_the_atomic_planes_ang": 2.016}, "straight_path": {"highest_energy_mJ_per_m2": {"r2SCAN": 1647, "PBEsol": 1423, "RPBE": 1277, "LDA": 1481}, "agreement": "The methods agree on the sign. They span 370, or 25% of their mean size.", "its_share_of_the_vector": 0.6, "steepest_slope_r2SCAN_GPa": 19.34, "curve_r2SCAN": {"share_of_the_vector": [0.1, 0.2, 0.3, 0.4, 0.5, 0.6, 0.7, 0.8, 0.9, 1.0], "energy_mJ_per_m2": [178, 598, 1046, 1387, 1583, 1647, 1610, 1531, 1461, 1432], "restoring_stress_GPa": [13.7, 19.25, 17.04, 11.1, 5.19, 0.25, -2.92, -3.52, -2.26, 0.0], "expansion_along_the_normal_ang": [0.02, 0.08, 0.14, 0.18, 0.21, 0.22, 0.22, 0.21, 0.2, 0.2], "shortest_distance_across_the_plane_ang": ["Co–Al 2.40", "Co–Al 2.40", "Al–Co 2.43", "Co–Al 2.48", "Co–Co 2.48", "Co–Co 2.46", "Co–Co 2.46", "Co–Co 2.48", "Co–Co 2.52", "Co–Co 2.58"]}, "at_the_highest_point_r2SCAN": {"on_the_coarser_mesh_mJ_per_m2": 1644, "nearest_inequivalent_atoms": [{"element": "Co", "height_ang": -3.14, "neighbours_ang": "4 Al at 2.397, 2 Al at 2.421, 2 Al at 2.447, 2 Co at 2.767, 2 Co at 2.791, 2 Co at 2.851", "bader_charge_e": -2.24}, {"element": "Al", "height_ang": -3.08, "neighbours_ang": "4 Co at 2.397, 2 Co at 2.443, 2 Co at 2.473, 4 Al at 2.768, 2 Al at 2.832", "bader_charge_e": 2.16}, {"element": "Al", "height_ang": -1.12, "neighbours_ang": "4 Co at 2.397, 2 Co at 2.447, 1 Al at 2.561, 1 Co at 2.586, 4 Al at 2.768", "bader_charge_e": 1.98}, {"element": "Co", "height_ang": -1.06, "neighbours_ang": "4 Al at 2.397, 2 Al at 2.443, 1 Co at 2.461, 1 Al at 2.586, 2 Co at 2.767, 2 Co at 2.851", "bader_charge_e": -1.98}, {"element": "Al", "height_ang": 1.17, "neighbours_ang": "4 Co at 2.397, 2 Co at 2.447, 1 Al at 2.561, 1 Co at 2.586, 4 Al at 2.768", "bader_charge_e": 1.98}, {"element": "Co", "height_ang": 3.19, "neighbours_ang": "4 Al at 2.397, 2 Al at 2.421, 2 Al at 2.447, 2 Co at 2.767, 2 Co at 2.791, 2 Co at 2.851", "bader_charge_e": -2.24}], "cell_ang": [[2.767, 0.0, 0.0], [0.0, 3.913, 0.0], [-0.83, 0.783, 22.397]], "atoms_ang": ["Co 0.000 3.913 0.887", "Al 1.383 1.957 0.888", "Co 0.000 1.957 2.899", "Al 1.383 3.913 2.907", "Co 0.000 3.913 4.916", "Al 1.383 1.957 4.919", "Co 0.000 1.957 6.906", "Al 1.383 3.913 6.966", "Co 0.000 3.913 8.980", "Al 1.383 1.957 8.924", "Co 1.937 0.783 11.161", "Al 0.553 2.739 11.217", "Co 1.937 2.739 13.235", "Al 0.553 0.783 13.175", "Co 1.937 0.783 15.225", "Al 0.553 2.739 15.222", "Co 1.937 2.739 17.242", "Al 0.553 0.783 17.234", "Co 1.937 0.783 19.254", "Al 0.553 2.739 19.253", "Co 1.937 2.739 21.269", "Al 0.553 0.783 21.269"]}}, "free_path": {"highest_energy_mJ_per_m2": {"r2SCAN": 1516, "PBEsol": 1291, "RPBE": 1155, "LDA": 1332}, "agreement": "The methods agree on the sign. They span 361, or 27% of their mean size.", "its_share_of_the_vector": 0.5, "curve_r2SCAN": {"share_of_the_vector": [0.1, 0.2, 0.3, 0.4, 0.5, 0.6, 0.7, 0.8, 0.9, 1.0], "energy_mJ_per_m2": [173, 587, 1040, 1381, 1516, 1431, 1296, 1280, 1376, 1435], "restoring_stress_GPa": [13.34, 19.22, 17.43, 10.32, 0.85, -5.88, -4.02, 2.04, 4.0, 0.0], "expansion_along_the_normal_ang": [0.02, 0.07, 0.14, 0.18, 0.2, 0.2, 0.17, 0.17, 0.19, 0.2], "move_to_the_side_ang": [0.05, 0.08, 0.06, -0.01, -0.13, -0.26, -0.33, -0.32, -0.19, 0.0], "shortest_distance_across_the_plane_ang": ["Al–Co 2.41", "Co–Al 2.43", "Co–Al 2.45", "Al–Co 2.46", "Co–Al 2.45", "Co–Al 2.44", "Co–Al 2.47", "Al–Co 2.57", "Co–Co 2.56", "Co–Co 2.58"]}, "at_the_highest_point_r2SCAN": {"on_the_coarser_mesh_mJ_per_m2": 1512, "nearest_inequivalent_atoms": [{"element": "Al", "height_ang": -5.13, "neighbours_ang": "4 Co at 2.396, 1 Co at 2.419, 1 Co at 2.424, 2 Co at 2.450, 2 Al at 2.767, 2 Al at 2.808, 1 Al at 2.824, 1 Al at 2.831", "bader_charge_e": 2.17}, {"element": "Co", "height_ang": -3.14, "neighbours_ang": "3 Al at 2.396, 1 Al at 2.400, 1 Al at 2.419, 1 Al at 2.424, 1 Al at 2.447, 1 Al at 2.469, 2 Co at 2.767, 1 Co at 2.791, 1 Co at 2.797, 1 Co at 2.831, 1 Co at 2.842", "bader_charge_e": -2.21}, {"element": "Al", "height_ang": -3.09, "neighbours_ang": "3 Co at 2.396, 1 Co at 2.400, 1 Co at 2.427, 1 Co at 2.437, 1 Co at 2.467, 1 Co at 2.476, 2 Al at 2.767, 1 Al at 2.774, 1 Al at 2.791, 1 Al at 2.824, 1 Al at 2.831", "bader_charge_e": 2.16}, {"element": "Al", "height_ang": -1.11, "neighbours_ang": "1 Co at 2.387, 2 Co at 2.396, 1 Co at 2.405, 2 Co at 2.447, 1 Co at 2.469, 1 Al at 2.633, 2 Al at 2.767, 1 Al at 2.774, 1 Al at 2.791", "bader_charge_e": 2.01}, {"element": "Co", "height_ang": -1.09, "neighbours_ang": "1 Al at 2.387, 2 Al at 2.396, 1 Al at 2.405, 1 Al at 2.427, 1 Al at 2.437, 1 Al at 2.447, 1 Co at 2.587, 2 Co at 2.767, 1 Co at 2.831, 1 Co at 2.842", "bader_charge_e": -2.03}, {"element": "Co", "height_ang": 3.16, "neighbours_ang": "3 Al at 2.396, 1 Al at 2.400, 1 Al at 2.419, 1 Al at 2.424, 1 Al at 2.447, 1 Al at 2.469, 2 Co at 2.767, 1 Co at 2.791, 1 Co at 2.797, 1 Co at 2.831, 1 Co at 2.842", "bader_charge_e": -2.21}], "cell_ang": [[2.767, 0.0, 0.0], [0.0, 3.913, 0.0], [-0.796, 1.052, 22.378]], "atoms_ang": ["Co -0.018 3.926 0.898", "Al 1.365 1.969 0.899", "Co -0.018 1.969 2.910", "Al 1.366 3.925 2.918", "Co -0.017 3.925 4.925", "Al 1.368 1.968 4.932", "Co -0.011 1.965 6.919", "Al 1.375 3.919 6.973", "Co 0.000 3.913 8.973", "Al 1.391 1.951 8.951", "Co 1.934 1.078 11.172", "Al 0.543 3.040 11.193", "Co 1.946 3.026 13.225", "Al 0.560 1.072 13.172", "Co 1.951 1.066 15.220", "Al 0.567 3.023 15.213", "Co 1.952 3.022 17.235", "Al 0.568 1.065 17.227", "Co 1.952 1.065 19.247", "Al 0.569 3.022 19.245", "Co 1.953 3.022 21.262", "Al 0.569 1.065 21.262"]}}, "energy_at_the_straight_path's_end_mJ_per_m2": {"r2SCAN": 1432, "PBEsol": 1291, "RPBE": 1164, "LDA": 1366}, "perfect_crystal_r2SCAN": {"space_group": "Pm-3m (221)", "unstrained_cell_to_which_the_indices_refer": {"a_ang": 2.823, "b_ang": 2.823, "c_ang": 2.823, "alpha": 90.0, "beta": 90.0, "gamma": 90.0}, "bulk_modulus_at_fixed_shape_and_sites_GPa": 198, "stress_xx_yy_zz_GPa_tension_positive": [-9.1, -10.8, 0.0], "atoms": [{"element": "Co", "neighbours_ang": "4 Al at 2.396, 4 Al at 2.445, 2 Co at 2.767, 4 Co at 2.809", "bader_charge_e": -2.17}, {"element": "Al", "neighbours_ang": "4 Co at 2.396, 4 Co at 2.445, 2 Al at 2.767, 4 Al at 2.809", "bader_charge_e": 2.17}]}, "run_times": ["r²SCAN relaxation of the perfect crystal, in the DFT code (2 atoms): 21 s on 8 vCPUs (AMD EPYC).", "a search of paths of slip on the learned potential PET-MAD (14 atoms): 19 s on 16 vCPUs (Intel Xeon).", "r²SCAN single points of the perfect crystal, in the DFT code (22 atoms): 77 s on 8 vCPUs (AMD EPYC).", "r²SCAN relaxations and single points along a slip, in the DFT code, 3 runs (22 atoms): 161 to 2,180 s each on 16 vCPUs (AMD EPYC, Intel Xeon, Intel Xeon 6975P-C).", "PBEsol search for the perfect crystal's volume, in the DFT code (2 atoms): 4 s on 8 vCPUs (AMD EPYC).", "PBEsol single points on r²SCAN's structures, in the DFT code (22 atoms): 54 s on 16 vCPUs (AMD EPYC).", "RPBE search for the perfect crystal's volume, in the DFT code (2 atoms): 7 s on 8 vCPUs (AMD EPYC).", "RPBE single points on r²SCAN's structures, in the DFT code (22 atoms): 40 s on 16 vCPUs (AMD EPYC).", "LDA search for the perfect crystal's volume, in the DFT code (2 atoms): 5 s on 8 vCPUs (AMD EPYC).", "LDA single points on r²SCAN's structures, in the DFT code (22 atoms): 110 s on 16 vCPUs (Intel Xeon)."]}